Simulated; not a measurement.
{"property": "local vibrational modes of a defect", "host": "α-quartz SiO₂", "formula": "SiO2", "defect": "C on a site of O", "symbol": "C_O", "charge": "-1", "space_group_of_the_host": "P3_221", "series": ["Local modes of an atom on a site of O in α-quartz SiO₂", "Local modes of C_O in α-quartz SiO₂, by charge", "Local modes of C_O(-1) across hosts"], "method": "Every value is calculated by DFT, and not measured, in the plane-wave PAW program VASP 6.6.1, and is in the meta-GGA r²SCAN unless it's under another method's name. The cell has 72 sites, on the lattice of r²SCAN in our DFT code, with one mean-value k-point, a cutoff of 500 eV and the PAW files C_GW_new, O_GW_new and Si. Its charge has a uniform background, and its forces no correction for that. Each run began with a rough one in PBEsol, from neutral atoms, whose mismatch in charge can set off a BRMIX warning there. The form and spin that it starts from were the lowest at this charge in HSE06, in a search of many sites, shapes and spins in our DFT code, on an earlier build, in which this charge is stable for some Fermi levels. That leaves out states whose carrier spreads into the host's bands. Such a search misses a lower form in about 4% of cases. r²SCAN relaxed that start, and moved the light atom (C#1) by ±0.02 Å along three axes. The other force constants began as the perfect supercell's in r²SCAN, with guessed springs for new bonds. Those that a local mode needs were then calculated, by further moves along it, until at least 95% of it lay along calculated moves. That analysis is by our own code. To compare methods, the screened hybrid HSE06 and the GGAs PBEsol and RPBE were each set to relax the defect in that cell, and to move one light atom there along its stiffest axis. All keep that one lattice. Each method's own would change its values. There is no dispersion term, spin–orbit coupling, temperature or zero-point expansion of the lattice.", "lab_check": "For modes of heavier atoms, r²SCAN passed a check against 45 measured lines in semiconductors, with none in an oxide. It found no mode for one. Its harmonic values of the rest were 2.0% off on average and 9% at worst, and its changes between defects in one host were 8% off, with the right sign in 269 of the 270 that were over 3%. HSE06 was about 2% off, and PBEsol and RPBE 3 to 4% too low. Over both H and heavier atoms, 45 isotope shifts were 4.6% off. Most of the measured lines were read in abstracts, reviews and tables, and no mode in a gap of the host's bands was among them.", "known_error": "In 95 defects in oxides, nitrides and other crystals with wide gaps, a cell of about twice this size changed local modes by 0.5% on average and 2.6% at most, but for one that relaxed otherwise. A 2×2×2 k-mesh changed those of about 120 defects by 0.2% on average and 3% at most. Harder PAW files at 950 eV changed 115 defects' modes by 0.5% on average and 7% at most. Moving every atom changed three defects' by at most 0.2%. A mode near a band's edge can count as local in one cell and not in another, and one can be missed if it's weakly localised, above all in a gap, or if it lies mostly on a displaced neighbour. Under 1,000 cm⁻¹ HSE06's values, which come from its forces, are now and then rough. ", "definitions": "A local mode here lies outside the perfect crystal's phonon bands (over 1% above their top, or in a gap and 2.5% clear of them), and has at least 30% of its kinetic energy on the light atoms and their neighbours. The defect's other atoms may have modes of their own, which are given apart, and only where they were calculated and lie over 2% above the bands. The point group is that of the atoms within about 3 Å of the defect, to 0.05 Å. Modes that it makes degenerate are given as one, at their mean, since the cell's shape and its k-points can split them, and can lower the point group too. Wavenumbers are harmonic unless they're called anharmonic, and are for each element's commonest isotope. Whether a mode shows in infrared absorption or Raman scattering isn't calculated. A light atom's force constants and own wavenumbers are with every other atom held, along its three principal axes, and aren't lines of a spectrum. Its quartiles are those of the wavenumbers among which its kinetic energy along that axis is shared once all atoms move. Inside the host's bands these are rough, since they rest mostly on the perfect crystal's force constants, and are no sharp lines. A small v is a vacancy.", "structure_in_r²SCAN": {"shape": "One C lies 0.33 Å from a 2-fold site of O, with 2 Si at 1.75 Å.", "point_group": "C1", "atoms_Å": {"C#1": "0.000 0.000 0.000", "Si#2": "-1.640 0.385 0.456", "Si#3": "0.895 0.669 -1.343"}, "largest_force_left_eV/Å": 0.01}, "electrons_in_r²SCAN": {"net_spin_μB": 1, "moments_in_the_atoms'_spheres_μB": {"C#1": 0.42}, "least_gap_within_one_spin_at_the_k_point_eV": 1.64, "energies_of_other_net_spins_above_it_unrelaxed_eV": {"3 μB": 4.24}}, "top_of_the_host's_phonon_bands_in_r²SCAN": "1226 cm⁻¹, from the force constants of a perfect cell of 144 sites. Those lack the long-range field of the longest longitudinal optical waves, which may lie higher, or in a gap. Without that field a gap among the optical bands can also close, and a mode in it then isn't listed.", "local_modes": "In r²SCAN none was found about C#1, whose motion is shared among the host's own modes, or only weakly localised.", "light_atoms_in_r²SCAN": [{"atom": "C#1", "neighbours_Å": {"Si#2": 1.745, "Si#3": 1.747}, "angle_between_them_°": 127, "principal_axes": [{"axis": "-0.82 -0.10 0.57", "force_constant_eV/Å²": 47.7, "own_wavenumber_cm⁻¹": 1039, "quartiles_cm⁻¹": [1110, 1140, 1160]}, {"axis": "-0.48 0.66 -0.58", "force_constant_eV/Å²": 12.1, "own_wavenumber_cm⁻¹": 523, "quartiles_cm⁻¹": [370, 460, 600]}, {"axis": "0.32 0.75 0.58", "force_constant_eV/Å²": 4.87, "own_wavenumber_cm⁻¹": 332, "quartiles_cm⁻¹": [180, 310, 420]}]}], "own_wavenumber_of_C#1_along_its_stiffest_axis": {"by_method_cm⁻¹": {"r²SCAN": 1039, "HSE06": 1049, "PBEsol": 993, "RPBE": 995}, "methods'_range_as_%_of_their_mean": 5.4}, "bonds_by_method_Å": {"mean from C#1 to Si#2 and Si#3": {"r²SCAN": 1.746, "HSE06": 1.744, "PBEsol": 1.759, "RPBE": 1.759}}, "host_crystal": {"primitive_cell_Å": ["4.9192 0.0000 0.0000", "-2.4596 4.2602 0.0000", "0.0000 0.0000 5.4160"], "supercell_matrices": {"72 sites": [[-1, -2, -1], [1, 2, -1], [2, 0, -1]]}}, "run_times": ["r²SCAN relaxation, force constants and local modes, in VASP, in the small cell (72 atoms): 972 s on 16 vCPUs (AMD EPYC).", "HSE06 relaxation and displacements, in VASP, in the small cell (72 atoms): 1,393 s on 32 vCPUs (AMD EPYC).", "PBEsol relaxation and displacements, in VASP, in the small cell (72 atoms): 369 s on 16 vCPUs (Intel Xeon).", "RPBE relaxation and displacements, in VASP, in the small cell (72 atoms): 506 s on 16 vCPUs (Intel Xeon).", "r²SCAN single point at another spin, in VASP, in the small cell (72 atoms): 169 s on 16 vCPUs (AMD EPYC)."]}